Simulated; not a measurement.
{"series": "Defects between the sites in 3C-SiC, at the charge +1", "what_changes": "the guest", "about": "These values are gathered from the members' own records, and the series may have further members that aren't given here. A pair of members is compared in the methods that have both. The methods disagree on it if two put it in opposite orders, each by more than any stated margin, and it's otherwise too close to tell if one is within that margin. Signs are counted likewise. A percentage is null where the mean size is within the margin. Agreement between methods doesn't show that they're right.", "quantities": [{"quantity": "the relaxation volume with the Fermi level tied to the conduction band's edge, in Å³", "methods_and_checks": ["Plane-wave PAW DFT, from supercells' stresses, with each method on its own lattice. Against measurements, and as a share of their mean size, HSE06 missed the volumes of 12 dopants in Si, Ge, GaAs and diamond by 20% on average, the pressure shifts of 16 levels in Si, Ge, GaAs and InP by 19%, and the traceless dipoles of 6 defects in Si and diamond by 26%, with every clear sign right. Most of those levels' shifts are largely the band's own. No other host was checked, and so no oxide or nitride."], "members": [{"member": "an interstitial C", "HSE06": 11.4, "DD-r²SCAN": 11.5, "r²SCAN": 11.6}, {"member": "an interstitial H", "HSE06": 1.4, "DD-r²SCAN": 1.6, "r²SCAN": 1.6}, {"member": "an interstitial N", "HSE06": 9.9, "DD-r²SCAN": 10.1, "r²SCAN": 10.2}], "agreement": {"margin": 0.7, "all methods": {"on_each_member's_sign": {"agree": 3, "disagree": 0}, "on_each_pair's_order": {"agree": 3, "disagree": 0}}, "DD-r²SCAN against HSE06": {"on_each_member's_sign": {"agree": 3, "disagree": 0}, "on_each_pair's_order": {"agree": 3, "disagree": 0}, "mean_difference": 0.167, "mean_absolute_difference_as_percent_of_the_mean_size": 2.2, "mean_absolute_difference_in_changes_between_members_as_percent_of_their_mean_size": 1.0}, "r²SCAN against HSE06": {"on_each_member's_sign": {"agree": 3, "disagree": 0}, "on_each_pair's_order": {"agree": 3, "disagree": 0}, "mean_difference": 0.233, "mean_absolute_difference_as_percent_of_the_mean_size": 3.1, "mean_absolute_difference_in_changes_between_members_as_percent_of_their_mean_size": 1.0}}}]}